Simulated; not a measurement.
{"formula": "La3Pd2Pt2Ge4", "space_group": "Immm", "property": "Bader charges", "method": {"name": "r²SCAN, with Bader's analysis of the density", "program": "our DFT code", "known_error": "In our tests on over 100 crystals, our DFT code's and VASP's mean charges of an element differed by 0.01 e in the median, and by about 0.3 e at most, in perchlorates, where our DFT code's match a calculation with all the electrons."}, "notes": ["Sites are numbered by element in the order of the structure's list, and are given only where an element's atoms differ by 0.05 e or more.", "A Bader charge is not an oxidation state: in a salt it's usually smaller, and in an alloy it also counts how the atoms share the space.", "Our own script averages the atoms' charges, and gives any maximum of the density on a bond between two like atoms of a non-metal or metalloid to those atoms.", "Electrons between the atoms, as in an electride, count as an atom's unless the density has a maximum there.", "The values leave out spin–orbit coupling."], "structure": {"cell": {"a": 4.311, "b": 4.377, "c": 24.941}, "sites": [["La", "2a", 0, 0, 0], ["La", "4j", 0.5, 0, 0.3527], ["Pd", "4i", 0, 0, 0.2488], ["Pt", "4j", 0.5, 0, 0.0975], ["Ge", "4i", 0, 0, 0.4494], ["Ge", "4j", 0.5, 0, 0.1972]], "relaxed_in": "r²SCAN", "starting_structure": "a guess, made by putting other elements into another crystal's structure, and relaxing or resizing it with learned potentials"}, "values": {"mean_charges_e": {"La": 1.64, "Pd": -0.61, "Pt": -1.33, "Ge": -0.26}, "charges_of_unlike_sites_e": {"Ge1": -0.5, "Ge2": -0.02}, "mean_basin_volumes_Å3": {"La": 21.7, "Pd": 19.5, "Pt": 26.7, "Ge": 19.5}}, "ground_state": {"method": "r²SCAN", "program": "our DFT code", "energy_above_hull_meV_per_atom": 0, "magnetic_order": "none"}, "run_times": {"this_property": ["Our DFT code, r²SCAN single point with Bader charges (11 atoms, 400 k-points): 60 s on 4 vCPUs (AMD EPYC)."]}}